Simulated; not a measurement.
{"property": "nucleation of a metal on a surface: a small cluster, flat against heaped", "metal": "Mo", "atoms": 2, "substrate": "TiN(111), with a full layer of NH in the places of the next N", "series": ["Mo clusters on TiN(111), with a full layer of NH in the places of the next N, by the number of atoms", "Clusters of 2 atoms on TiN(111), with a full layer of NH in the places of the next N, by the metal", "Clusters of 2 Mo atoms, by the substrate"], "slab": "The slab was cut from the bulk crystal, with 7 atomic layers, of which 4 are Ti. The lowest 3 are held at the bulk's places. A held layer of O covers its back. Its cell has 120 atoms. The full, ordered layer is an idealised ending.", "method": "Plane-wave PAW DFT, with a dipole correction, a 3×3 k-mesh and 0.15 eV of Gaussian smearing, from which the energies are extrapolated to none. r²SCAN+rVV10 (cutoff 570 eV) chose the structures. RPBE (510 eV) and PBEsol (510 eV) relaxed those again wherever they give a value, with no wider search. All are on r²SCAN+rVV10's lattice. In the DFT code each final energy had a search for lower electronic states with collinear spins, which doesn't try every magnetic order. There is no spin–orbit, zero-point or thermal term, and no vibrations were calculated. The free atom is in each method's lowest state, which needn't be the real atom's.", "search": "The learned potentials PET-MAD-S v1.6.0 and PET-OMat-S v1.0.0 (with D3) and a third one relaxed 406 random, grown and altered starts, some of them as deep as the lone adatom, and any that split or came within 4.3 Å of its periodic image was dropped. r²SCAN+rVV10 at 450 eV on a 2×2 k-mesh shifted off Γ began to relax 26 of their low structures, and went on with 11, of which 3 had the full settings. A potential also chose some of the relaxations' steps, but every structure here ends on DFT's own forces (at most 0.06 eV/Å, or 0.08 in the other relaxed methods).", "definitions": "A cluster is heaped if an atom sits on top of others, or stands over 1.2 Å above one and clearly further from the slab, so an upright one counts. Any other is called flat, and can be tilted, puckered or even three-dimensional. Either may be a saddle. One under which a bond of the slab has parted counts apart, as reacted. Reactions, alloying and defects weren't searched for. But for their difference, the energies are of the lower of flat and heaped, and a positive binding is a gain.", "known_errors": "This method missed our own marks against measurements. In r²SCAN+rVV10, dimers' binding on metals had a median error of 47% (0.09 eV; always guessing the measured median gives 34%), too strong in 6 of 14, with the right sign in 10 of 11 changes over 0.1 eV. Lone atoms' binding, nearly all on metals, had a median error of 26% (0.53 eV; always guessing the measured median gives 15%), too strong in 21 of 26, with the right sign in 48 of 62 changes over 0.1 eV. Whether the flat cluster of six is the lower gave the observed wetting in 50 of 59 pairs, and wrongly said 'wets' in 9 and 'does not wet' in 0, while guessing that metals alone are wetted gets 50. No nitride, silica or passivated face was among these. A search of twice the effort from another seed, on 25 random pairs of this sort, ended over 0.1 eV lower for 8 of 129 structures and as much higher for 1 (by at most 1.2 eV, or 11% of that one's binding against free atoms). It found 6 forms that the first hadn't, and missed 3. With a denser mesh (and a metal one layer thicker) or a wider sheet, the binding per atom of 12 clusters of four against free atoms moved by at most 0.09 eV (2%). Heaped less flat moved by at most 0.11 eV (10% of its mean size), but for one case whose new search missed the lowest heap, by 2.0 eV.", "doubts": ["Some of these results are doubtful; see the notes after them."], "energies_eV": {"heaped less flat, for the whole cluster (positive if flat is lower)": {"r²SCAN+rVV10": 0.48, "RPBE": 0.28, "PBEsol": 1.22}, "binding per atom, against lone adatoms": {"r²SCAN+rVV10": 0.17, "RPBE": 0.17, "PBEsol": 0.11}, "binding of the last atom, against a lone adatom": {"r²SCAN+rVV10": 0.35, "RPBE": 0.34, "PBEsol": 0.23}, "energy per atom over the bulk metal": {"r²SCAN+rVV10": 3.24, "RPBE": 3.02, "PBEsol": 2.84}, "binding per atom, against free atoms": {"r²SCAN+rVV10": 2.75, "RPBE": 2.63, "PBEsol": 4.28}}, "agreement_on_the_sign": {"heaped less flat, for the whole cluster (positive if flat is lower)": "all 3 methods agree", "binding per atom, against lone adatoms": "all 3 methods agree"}, "reacted_over_the_lowest_intact_in_r²SCAN+rVV10_eV": -1.96, "structures_in_r²SCAN+rVV10": {"surface_cell_ang": [[10.35, 0.0], [-5.17, 8.96]], "flat": {"shape": "a line", "raised_atoms": 0, "distances_between_neighbours_ang": [2.46], "each_atom's_nearest_in_the_slab_ang": ["N 1.96, N 2.02, N 2.15", "N 1.96, N 2.02, N 2.15"], "heights_over_the_clean_slab's_highest_atom_but_H_ang": [1.1, 1.1], "largest_move_of_a_slab_atom_but_H_ang": 0.68, "bader_charge_e": 1.63, "atoms'_Hirshfeld_moments_muB": [0.4, 0.4], "moment_of_the_cell_muB": 1.1, "work_function_eV": 2.96, "binding_within_the_cluster_lifted_off_and_frozen_eV": 1.84, "binding_of_that_frozen_cluster_to_the_slab_eV": 3.65, "distance_to_its_periodic_image_ang": 8.3, "atoms_from_its_middle_ang": ["Mo 0.00 -1.23 0.00", "Mo 0.00 1.23 0.00"], "nearest_slab_atoms_ang": ["N -1.70 -1.52 -0.92", "N -1.70 1.52 -0.92", "N 1.47 0.00 -0.64", "N 0.96 2.92 -0.93", "N 0.96 -2.92 -0.93", "H -2.35 1.55 -0.12", "H -2.36 -1.55 -0.13", "H 1.22 -3.47 -0.10", "H 1.22 3.47 -0.11", "H 2.26 0.00 0.02", "Ti -0.81 0.00 -2.23", "Ti 1.87 1.49 -2.16", "Ti 1.87 -1.49 -2.16", "Ti -0.78 -3.02 -2.16", "Ti -0.78 3.02 -2.16", "N 0.09 1.48 -3.38", "N 0.09 -1.48 -3.38"]}, "heaped": {"shape": "a line", "raised_atoms": 1, "distances_between_neighbours_ang": [2.19], "each_atom's_nearest_in_the_slab_ang": ["H 3.48", "N 2.00, N 2.00, N 2.00"], "heights_over_the_clean_slab's_highest_atom_but_H_ang": [3.32, 1.13], "largest_move_of_a_slab_atom_but_H_ang": 0.17, "bader_charge_e": 0.94, "atoms'_Hirshfeld_moments_muB": [3.1, -0.4], "moment_of_the_cell_muB": 2.7, "work_function_eV": 2.95, "binding_within_the_cluster_lifted_off_and_frozen_eV": 2.36, "binding_of_that_frozen_cluster_to_the_slab_eV": 2.65, "distance_to_its_periodic_image_ang": 10.3, "atoms_from_its_middle_ang": ["Mo 0.00 0.00 1.09", "Mo 0.00 0.00 -1.09"], "nearest_slab_atoms_ang": ["N 0.88 1.52 -2.06", "N 0.88 -1.52 -2.06", "N -1.76 0.00 -2.06", "H 1.24 2.15 -1.34", "H -2.49 0.00 -1.34", "H 1.24 -2.16 -1.34", "Ti -0.90 -1.55 -3.32", "Ti 1.79 0.00 -3.32", "Ti -0.90 1.55 -3.33", "N 0.00 0.00 -4.49"]}, "reacted": {"shape": "a line", "distances_between_neighbours_ang": [2.78], "each_atom's_nearest_in_the_slab_ang": ["H 1.91, N 1.95, N 1.99, N 2.05", "H 1.91, N 1.95, N 1.99, N 2.05"], "heights_over_the_clean_slab's_highest_atom_but_H_ang": [1.0, 1.0], "slab_bonds_parted": {"H–N": 1}, "largest_move_of_a_slab_atom_but_H_ang": 0.24, "bader_charge_e": 2.24, "atoms'_Hirshfeld_moments_muB": [0.0, 0.0], "moment_of_the_cell_muB": 0.0, "work_function_eV": 2.84, "distance_to_its_periodic_image_ang": 8.1, "atoms_from_its_middle_ang": ["Mo -1.20 0.69 0.00", "Mo 1.20 -0.69 0.00"], "nearest_slab_atoms_ang": ["H 0.32 0.55 1.15", "N -0.53 -0.92 -0.85", "N -0.44 2.34 -0.82", "N 2.25 0.79 -0.82", "N 2.18 -2.30 -0.83", "N -3.08 0.74 -0.83", "H -0.11 2.97 -0.08", "H 2.63 1.39 -0.08", "Ti 0.42 0.72 -1.96", "H -3.78 0.75 -0.08", "H 2.54 -2.90 -0.08", "Ti 0.41 -2.27 -2.05", "Ti -2.17 -0.78 -2.05", "Ti -2.17 2.24 -2.03", "Ti 3.02 -0.76 -2.03", "N 1.29 -0.75 -3.31", "N -1.29 0.75 -3.31"]}}, "lone_adatom": {"binding_against_the_free_atom_eV": {"r²SCAN+rVV10": 2.57, "RPBE": 2.47, "PBEsol": 4.16}, "in_r²SCAN+rVV10": {"each_atom's_nearest_in_the_slab_ang": ["N 1.97, N 1.97, N 1.97"], "heights_over_the_clean_slab's_highest_atom_but_H_ang": [0.9], "largest_move_of_a_slab_atom_but_H_ang": 0.22, "bader_charge_e": 0.92, "atoms'_Hirshfeld_moments_muB": [0.0], "moment_of_the_cell_muB": 0.0, "work_function_eV": 2.52}}, "free_atom's_unpaired_electrons": {"r²SCAN+rVV10": 6.0, "RPBE": 6.0, "PBEsol": 6.0}, "bulk_metal_cohesive_energy_eV": {"r²SCAN+rVV10": 5.99, "RPBE": 5.65, "PBEsol": 7.12}, "clean_slab_in_r²SCAN+rVV10": {"work_function_eV": 2.51}, "notes_on_the_results": {"doubts": ["With 1 and 2 Mo a reacted structure lies lower in r²SCAN+rVV10, so the intact ones that the energies use are only metastable."]}, "run_times": ["relaxations with a learned potential, and not DFT, 5 runs (121 to 122 atoms): 1 to 21 s each on one shared H100.", "search for a cluster's structures on the learned potential PET-MAD-S v1.6.0, 2 runs (121 to 122 atoms): 573 to 604 s each on 8 vCPUs (AMD EPYC).", "search for a cluster's structures on the learned potential PET-OMat-S v1.0.0, 2 runs (121 to 122 atoms): 597 to 910 s each on 8 vCPUs (AMD EPYC).", "r²SCAN+rVV10 points of a first look at a cluster, in the DFT code, 6 runs (121 to 122 atoms): 136 to 333 s each on 16 vCPUs (AMD EPYC).", "r²SCAN+rVV10 points of a first look at a cluster (first steps chosen on PET-MAD-S v1.6.0, corrected to them), in the DFT code, 9 runs (121 to 122 atoms): 169 to 753 s each on 16 vCPUs (AMD EPYC, Intel Xeon).", "r²SCAN+rVV10 points of a first look at a cluster (first steps chosen on PET-OMat-S v1.0.0, corrected to them), in the DFT code, 11 runs (121 to 122 atoms): 177 to 427 s each on 16 vCPUs (AMD EPYC, Intel Xeon).", "r²SCAN+rVV10 points that relax a cluster (first steps chosen on PET-MAD-S v1.6.0, corrected to them), in the DFT code, 2 runs (122 atoms): 209 to 373 s each on 16 vCPUs (AMD EPYC).", "r²SCAN+rVV10 points that relax a cluster (first steps chosen on PET-OMat-S v1.0.0, corrected to them), in the DFT code, 3 runs (122 atoms): 219 to 740 s each on 16 vCPUs (AMD EPYC).", "r²SCAN+rVV10 points that relax a cluster, with the search for lower states (first steps chosen on PET-MAD-S v1.6.0, corrected to them), in the DFT code, 2 runs (121 to 122 atoms): 680 to 875 s each on 32 vCPUs (AMD EPYC).", "r²SCAN+rVV10 points that relax a cluster, with the search for lower states (first steps chosen on PET-OMat-S v1.0.0, corrected to them), in the DFT code, 3 runs (121 to 122 atoms): 708 to 868 s each on 32 vCPUs (AMD EPYC, Intel Xeon).", "search for a cluster's structures at the lone adatom's depth, on the learned potential PET-MAD-S v1.6.0, 3 runs (122 atoms): 125 to 151 s each on 16 vCPUs (AMD EPYC, Intel Xeon).", "search for a cluster's structures at the lone adatom's depth, on the learned potential PET-OMat-S v1.0.0, 3 runs (122 atoms): 65 to 93 s each on 16 vCPUs (AMD EPYC).", "r²SCAN+rVV10 points of a first look at a cluster (first steps chosen on PET-MAD-S v1.6.0, corrected to them), in the DFT code, 4 runs (122 atoms): 25 to 44 s each on one H100.", "r²SCAN+rVV10 points of a first look at a cluster (first steps chosen on PET-OMat-S v1.0.0, corrected to them), in the DFT code (122 atoms): 48 s on one H100.", "r²SCAN+rVV10 points that relax a cluster (first steps chosen on PET-MAD-S v1.6.0, corrected to them), in the DFT code (122 atoms): 37 s on one H100.", "RPBE points that relax a cluster, with the search for lower states (first steps chosen on PET-MAD-S v1.6.0, corrected to them), in the DFT code (122 atoms): 494 s on 32 vCPUs (AMD EPYC).", "PBEsol points that relax a cluster, with the search for lower states (first steps chosen on PET-MAD-S v1.6.0, corrected to them), in the DFT code (122 atoms): 632 s on 32 vCPUs (AMD EPYC).", "r²SCAN+rVV10 single points of a cluster lifted off its slab, with the search for lower states, in the DFT code, 2 runs (2 atoms): 83 to 132 s each on 8 vCPUs (AMD EPYC).", "RPBE points that relax a cluster, with the search for lower states (first steps chosen on PET-OMat-S v1.0.0, corrected to them), in the DFT code, 2 runs (121 to 122 atoms): 263 to 916 s each on 32 vCPUs (AMD EPYC, Intel Xeon).", "PBEsol points that relax a cluster, with the search for lower states (first steps chosen on PET-OMat-S v1.0.0, corrected to them), in the DFT code, 2 runs (121 to 122 atoms): 402 to 646 s each on 32 vCPUs (AMD EPYC).", "r²SCAN+rVV10 relaxation of a clean slab (120 atoms): 692 s on 16 vCPUs (AMD EPYC).", "test of whether clusters break a slab's bonds, on the learned potential PET-MAD-S v1.6.0 (124 atoms): 412 s on 4 vCPUs (AMD EPYC).", "test of whether clusters break a slab's bonds, on the learned potential PET-OMat-S v1.0.0 (124 atoms): 235 s on 4 vCPUs (AMD EPYC).", "drawing of a cluster's random starts, 14 runs (121 to 126 atoms): 1 to 3 s each on 4 vCPUs (AMD EPYC).", "r²SCAN+rVV10 points that relax a cluster (first steps chosen on PET-MAD-S v1.6.0, corrected to them), in the DFT code (121 atoms): 170 s on 8 vCPUs (AMD EPYC).", "RPBE relaxation of a clean slab, 2 runs (120 atoms): 38 to 334 s each on 16 vCPUs (AMD EPYC).", "PBEsol relaxation of a clean slab, 2 runs (120 atoms): 32 to 488 s each on 16 vCPUs (AMD EPYC).", "r²SCAN+rVV10 single point of a clean slab, with the search for lower states, in the DFT code (120 atoms): 628 s on 16 vCPUs (AMD EPYC).", "r²SCAN+rVV10 states of a free atom in the DFT code (1 atoms): 34 s on 8 vCPUs (AMD EPYC).", "r²SCAN+rVV10 relaxation of a bulk metal in the DFT code (1 atoms): 11 s on 8 vCPUs (AMD EPYC).", "RPBE single point of a clean slab, with the search for lower states, in the DFT code (120 atoms): 284 s on 16 vCPUs (AMD EPYC).", "RPBE states of a free atom in the DFT code (1 atoms): 12 s on 8 vCPUs (AMD EPYC).", "RPBE relaxation of a bulk metal in the DFT code (1 atoms): 7 s on 8 vCPUs (AMD EPYC).", "PBEsol single point of a clean slab, with the search for lower states, in the DFT code (120 atoms): 279 s on 16 vCPUs (AMD EPYC).", "PBEsol states of a free atom in the DFT code (1 atoms): 13 s on 8 vCPUs (AMD EPYC).", "PBEsol relaxation of a bulk metal in the DFT code (1 atoms): 8 s on 8 vCPUs (AMD EPYC)."]}